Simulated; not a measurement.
{"material": "Pnma Ni₂Si(100) on C2/c Y₂SiO₅(20-1)", "family": "metals on semiconductors and insulators", "design": {"substrate": "Y2SiO5", "film": "Ni2Si", "fit": 1}, "method": "One abrupt interface between two stoichiometric slabs in vacuum, at 0 K, with the film strained to the substrate. Indices are on the axes of each space group's standard setting. Each crystal was relaxed beforehand in r²SCAN+rVV10 in VASP. The learned potential PET-MAD ranked its faces and endings, and with D3 chose the arrangement, and but for magnetic metals and some other magnets set the film's thinning and inner displacements and each slab's far face, which DFT holds as they are. r²SCAN+rVV10 in our DFT code (PAW, 480 eV, dipole correction) relaxed up to 6 Å on each side of the interface, and the same atoms of each slab alone, for up to three pairs of endings. The values are those of the pair with the highest work of separation less the cost of its two cuts, which is the potential's less what the bare slabs gain in DFT. Band edges are those of the unstrained bulk crystals in HSE06, plus any spin–orbit shift from r²SCAN in VASP, lined up by the atoms' potentials in each slab's middle, and followed to the interface along any field there.", "check_against_measurements": {"summary": "The barriers were compared with published measurements on 249 pairs, whatever face was measured and with a pair's two barriers related by its measured gap, and were 0.45 eV off for electrons and 0.53 for holes (root mean square), with the largest misses on wide gaps. Their differences between two substrates under one metal beat predicting none, though for electrons only narrowly without the gaps of over 5 eV, but those between two metals on one substrate didn't: they were 0.44 eV off against 0.38, though 70% of those measured at 0.2 eV or more had the right sign. The works were compared with those of 62 pairs, mostly from liquid drops on ceramics or glass and then raised by 28% (the median by which the solid metals' calculated surface energies exceed their liquids' measured surface tensions), and were 0.76 J/m² too high on average, most of all on nitrides, SiC and diamond, and their differences were worse than predicting none (1.04 against 0.54 J/m²). The dipole is unchecked. Where two metals' barriers were calculated to differ by 0.65 eV or more, the measured difference was typically a third of that, so a ranking of metals is the calculation's, and may not hold in real contacts. The 25 electron barriers that were calculated at 0.6 eV or less, with 1.5 eV or more for holes, were 0.5 eV too low on average. About a fifth of the library was added after this comparison: most of its magnets, ordered alloys and semimetals, every crystal of over 24 atoms, and those with Pr, Nd or a noble gas. Eleven electron barriers with those metals, seven of them Cr's, were then 0.77 eV off, or 0.43 without Cr on BN, which was 2.2 eV too low. Three more were stopped unfinished.", "properties": {"electron barrier": {"bar": "missed, with an error in a change of substrate of 0.63 eV, against a bar of 0.40 and 1.31 for predicting no change", "least_change_taken_as_resolved": "0.65 eV"}, "hole barrier": {"bar": "missed, with an error in a change of substrate of 0.80 eV, against a bar of 0.40 and 1.71 for predicting no change", "least_change_taken_as_resolved": "0.8 eV"}}, "failed": {"a barrier's change between two metals on one substrate": "an error of 0.44 eV, against a bar of 0.40 and 0.38 for predicting no change", "work of separation": "an error in a change of 1.04 J/m², against a bar of 0.45 and 0.54 for predicting no change"}}, "known_limit": "Against measurements of liquid metals on crystals with a gap, this method's works of separation did worse than predicting no change. They are those of ideal, clean faces, and can be many times the measured ones, above all on diamond, SiC and nitrides. Our DFT code often warns that a k-mesh, which is shifted off Γ, lacks the crystal's symmetry. For 107 bulk crystals with that warning, the HSE06 gaps were within 0.1 eV of VASP's. Its effect on the slabs is untested.", "warnings": ["Only those faces of Y₂SiO₅ that have small cells were tried, so it may have one of lower energy.", "Nothing tests how far the two crystals would react in time, or whether this interface could be grown. Other faces, endings or oxygen contents can give very different values."], "substrate": {"formula": "Y2SiO5", "space_group": "C2/c", "lattice_lengths_A": [14.412, 6.704, 10.377], "face": "(20-1)", "cells_in_the_ending": 1, "outer_planes_before_relaxing": "O, YO at 1.0 Å, YSiO₂ at 1.5 Å, O at 1.6 Å", "on_the_relaxed_bare_face": "each element's outermost atom lies at a depth of 0.0 Å for O, 0.9 Å for Y and 1.1 Å for Si", "hse06_gap_eV": 6.56, "r2scan_rvv10_gap_without_spin_orbit_coupling_eV": 5.42, "spin_orbit_coupling_included": true, "bare_ionisation_energy_eV": 7.45, "bare_electron_affinity_eV": 0.89}, "film": {"formula": "Ni2Si", "space_group": "Pnma", "lattice_lengths_A": [4.913, 3.698, 6.996], "face": "(100)", "cells_in_the_ending": 1, "outer_planes_before_relaxing": "Ni, NiSi at 0.7 Å, NiSi at 1.3 Å, Ni at 2.0 Å", "on_the_relaxed_bare_face": "each element's outermost atom lies at a depth of 0.0 Å for Ni and 0.5 Å for Si", "note": "The lattice lengths are the unstrained crystal's, and the bare levels the strained film's.", "bare_work_function_eV": 5.03}, "fit": "5 cells of Ni₂Si(100) on 2 of Y₂SiO₅(20-1), with [001] along [010], in 119.8 Å² and 342 atoms; the film is strained by −3.3% and −4.2% in the plane and +7.2% along its normal", "values": {"electron_barrier_eV": 2.54, "hole_barrier_eV": 4.02, "work_of_separation_J_per_m2": 1.16, "shortest_distance_across_A": 1.73, "interface_dipole_eV": 1.6}, "standard_errors": {"work_of_separation_J_per_m2": 0.07, "electron_barrier_eV": 0.24, "hole_barrier_eV": 0.24, "interface_dipole_eV": 0.18, "shortest_distance_across_A": 0.01}, "definitions": {"electron_barrier_eV": "The substrate's conduction edge less the Fermi level.", "hole_barrier_eV": "The Fermi level less the substrate's valence edge.", "work_of_separation_J_per_m2": "The energy to part the interface into two relaxed slabs, with the film still strained.", "shortest_distance_across_A": "The shortest distance between an atom of the substrate and one of the film.", "interface_dipole_eV": "How far joining raises the film's levels against the substrate's, from where a common vacuum level puts them.", "standard_errors": "Rough allowances for tied endings, a field in a slab, charge in r²SCAN's bands or a semimetal's gap on the k-mesh. They aren't statistical, and leave out the method's own error."}, "search": ["the learned potential PET-MAD, with D3's dispersion, relaxed 96 placings of 3 pairs of endings, and has a work of separation of 1.32 J/m² for this one", "Y₂SiO₅ ends, before relaxing and in one cell of its face, in O, YO at 1.0 Å, YSiO₂ at 1.5 Å, O at 1.6 Å", "Ni₂Si ends, before relaxing and in one cell of its face, in Ni, NiSi at 0.7 Å, NiSi at 1.3 Å, Ni at 2.0 Å"], "other_endings": ["in the same DFT with Ni₂Si ending in NiSi, NiSi at 0.7 Å, Ni at 1.4 Å, Ni at 1.8 Å, which ranks 0.01 J/m² behind: electron barrier 2.06 eV, hole barrier 4.50 eV, dipole +1.97 eV and work of separation 1.31 J/m², with a bare work function of 4.91 eV for Ni₂Si and Si–O nearest across (its joined cell's furthest atom, of Si, moved 0.68 Å)", "in the same DFT with Ni₂Si ending in Ni, Ni at 0.4 Å, NiSi at 1.1 Å, NiSi at 1.7 Å, which ranks 0.11 J/m² behind: electron barrier 2.59 eV, hole barrier 3.97 eV, dipole +1.29 eV and work of separation 1.23 J/m², with a bare work function of 4.76 eV for Ni₂Si and Ni–O nearest across (its joined cell's furthest atom, of O, moved 0.98 Å)", "another pair of endings ties with the first, in this ranking or in the potential's alone, so its values could have come first"], "bonding": "shortest distance across 1.73 Å (Si–O, the film's atom first); contacts within 1.17 times their covalent radii and 0.7 Å of both atoms' shortest: Si–O 1.7 per nm² at 1.73–1.79 Å, Ni–O 3.3 per nm² at 1.92–2.03 Å, Ni–Y 4.2 per nm² at 2.84–3.52 Å, Si–Y 2.5 per nm² at 3.05–3.50 Å", "structure": {"cell_A": [[6.704, 0.0, 0.0], [0.0, 17.875, 0.0], [0.0, 0.0, 48.0]], "symbols": "O O Y O Si Y O O O O Y Si O Y O O O O Y O Si Y O O O O Y Si O Y O O O O Y O Si Y O O O O Y Si O Y O O O O Y O Si Y O O O O Y Si O Y O O O O Y O Si Y O O O O Y Si O Y O O O O Y O Si Y O O O O Y Si O Y O O O O Y O Si Y O O O O Y Si O Y O O O O Y O Si Y O O O O Y Si O Y O O O O Y O Si Y O O O O Y Si O Y O O O O Y O Si Y O O O O Y Si O Y O O O O Y O Si Y O O O O Y Si O Y O O O O Y O Si Y O O O O Y Si O Y O O Ni Ni Si Si Ni Ni Ni Ni Si Si Ni Ni Ni Ni Si Si Ni Ni Ni Ni Si Si Ni Ni Ni Ni Si Si Ni Ni Ni Ni Si Si Ni Ni Ni Ni Si Si Ni Ni Ni Ni Si Si Ni Ni Ni Ni Si Si Ni Ni Ni Ni Si Si Ni Ni Ni Ni Si Si Ni Ni Ni Ni Si Si Ni Ni Ni Ni Si Si Ni Ni Ni Ni Si Si Ni Ni Ni Ni Si Si Ni Ni Ni Ni Si Si Ni Ni Ni Ni Si Si Ni Ni Ni Ni Si Si Ni Ni Ni Ni Si Si Ni Ni Ni Ni Si Si Ni Ni Ni Ni Si Si Ni Ni Ni Ni Si Si Ni Ni Ni Ni Si Si Ni Ni Ni Ni Si Si Ni Ni Ni Ni Si Si Ni Ni", "substrate_atoms": 192, "positions_from_the_learned_potential_A": [[3.13, 0.92, 6.93], [0.35, 5.81, 7.48], [4.96, 5.24, 7.87], [4.93, 7.51, 7.89], [2.76, 1.95, 8.08], [0.36, 7.99, 8.06], [2.53, 8.72, 8.3], [3.58, 3.39, 7.96], [3.18, 6.13, 8.9], [3.43, 1.19, 9.41], [5.62, 1.94, 8.95], [3.66, 7.71, 8.88], [1.22, 2.35, 8.55], [1.45, 4.76, 9.04], [5.94, 4.15, 9.42], [0.81, 6.86, 10.03], [4.19, 8.21, 10.32], [6.09, 1.83, 10.98], [1.71, 1.26, 11.13], [1.45, 3.86, 11.31], [0.59, 7.22, 11.59], [5.89, 4.04, 11.65], [3.84, 4.97, 11.75], [6.63, 8.68, 11.86], [3.36, 2.42, 12.21], [6.27, 6.15, 12.24], [4.2, 7.12, 12.33], [2.74, 3.92, 12.34], [1.94, 7.29, 12.54], [5.06, 0.92, 12.73], [0.65, 0.38, 12.94], [5.72, 2.97, 13.6], [2.37, 4.36, 13.85], [4.0, 6.96, 14.52], [1.71, 6.41, 14.72], [5.29, 0.04, 14.92], [6.09, 3.41, 15.11], [0.85, 0.22, 15.13], [2.91, 1.18, 15.21], [0.01, 4.91, 15.24], [6.7, 7.56, 15.75], [0.44, 2.36, 15.78], [2.5, 3.32, 15.87], [3.96, 0.13, 15.88], [4.77, 3.5, 16.08], [4.99, 6.06, 16.27], [2.7, 5.52, 16.48], [4.33, 8.11, 17.14], [4.33, 0.57, 17.39], [2.7, 3.16, 18.05], [4.99, 2.62, 18.26], [4.77, 5.18, 18.45], [3.96, 8.55, 18.65], [2.5, 5.36, 18.66], [0.44, 6.33, 18.75], [6.7, 1.12, 18.78], [0.01, 3.77, 19.29], [2.91, 7.5, 19.32], [0.85, 8.47, 19.41], [6.09, 5.27, 19.42], [5.29, 8.64, 19.62], [1.71, 2.27, 19.81], [4.0, 1.73, 20.02], [2.37, 4.32, 20.68], [5.72, 5.71, 20.93], [0.65, 8.31, 21.59], [5.06, 7.76, 21.8], [1.94, 1.39, 21.99], [2.75, 4.76, 22.17], [4.19, 1.58, 22.2], [6.27, 2.49, 22.45], [3.38, 6.26, 22.32], [3.35, 8.91, 22.81], [3.79, 3.73, 22.88], [5.88, 4.66, 22.94], [0.67, 1.45, 23.06], [1.42, 4.84, 23.13], [1.67, 7.43, 23.3], [6.07, 6.87, 23.6], [4.27, 0.46, 24.14], [1.13, 1.88, 24.55], [6.13, 4.57, 25.16], [1.81, 3.95, 25.28], [1.57, 6.4, 25.46], [4.11, 1.01, 25.64], [5.95, 6.73, 25.72], [3.88, 7.66, 25.8], [3.51, 2.53, 25.73], [3.58, 5.19, 26.64], [6.36, 8.81, 26.35], [1.02, 0.96, 26.73], [2.83, 6.64, 26.47], [5.56, 1.2, 26.36], [5.31, 3.41, 26.8], [0.82, 3.2, 27.07], [2.2, 7.21, 27.87], [6.48, 9.86, 6.93], [3.7, 14.74, 7.48], [1.61, 14.17, 7.87], [1.58, 16.45, 7.89], [6.11, 10.89, 8.08], [3.71, 16.93, 8.06], [5.88, 17.66, 8.3], [0.23, 12.32, 7.96], [6.53, 15.07, 8.9], [0.08, 10.12, 9.41], [2.27, 10.87, 8.95], [0.31, 16.64, 8.88], [4.58, 11.28, 8.55], [4.8, 13.7, 9.04], [2.59, 13.08, 9.42], [4.16, 15.8, 10.03], [0.84, 17.15, 10.32], [2.74, 10.77, 10.98], [5.07, 10.2, 11.13], [4.8, 12.8, 11.31], [3.94, 16.16, 11.59], [2.54, 12.97, 11.65], [0.49, 13.9, 11.75], [3.28, 17.62, 11.86], [0.01, 11.36, 12.21], [2.91, 15.09, 12.24], [0.85, 16.05, 12.33], [6.09, 12.86, 12.34], [5.29, 16.23, 12.54], [1.71, 9.86, 12.73], [4.0, 9.31, 12.94], [2.37, 11.91, 13.6], [5.72, 13.3, 13.85], [0.65, 15.89, 14.52], [5.06, 15.35, 14.72], [1.94, 8.98, 14.92], [2.74, 12.34, 15.11], [4.2, 9.15, 15.13], [6.27, 10.12, 15.21], [3.36, 13.85, 15.24], [3.34, 16.5, 15.75], [3.79, 11.29, 15.78], [5.86, 12.26, 15.87], [0.61, 9.07, 15.88], [1.41, 12.44, 16.08], [1.64, 15.0, 16.27], [6.06, 14.46, 16.48], [0.98, 17.05, 17.14], [0.98, 9.51, 17.39], [6.06, 12.1, 18.05], [1.64, 11.56, 18.26], [1.41, 14.12, 18.45], [0.61, 17.49, 18.65], [5.86, 14.3, 18.66], [3.79, 15.26, 18.75], [3.34, 10.05, 18.78], [3.36, 12.71, 19.29], [6.27, 16.44, 19.32], [4.2, 17.4, 19.41], [2.74, 14.21, 19.42], [1.94, 17.58, 19.62], [5.06, 11.21, 19.81], [0.65, 10.66, 20.02], [5.72, 13.26, 20.68], [2.37, 14.65, 20.93], [4.0, 17.24, 21.59], [1.71, 16.7, 21.8], [5.29, 10.33, 21.99], [6.09, 13.69, 22.18], [0.85, 10.52, 22.2], [2.92, 11.48, 22.39], [0.03, 15.18, 22.32], [0.06, 17.81, 22.94], [0.41, 12.65, 22.91], [2.49, 13.64, 22.99], [3.98, 10.41, 22.99], [4.76, 13.81, 23.14], [5.01, 16.34, 23.29], [2.68, 15.83, 23.64], [0.93, 9.41, 24.15], [4.4, 10.79, 24.5], [2.81, 13.54, 25.2], [5.08, 12.86, 25.3], [4.94, 15.54, 25.44], [0.68, 9.87, 25.68], [2.64, 15.72, 25.81], [0.59, 16.63, 26.29], [6.69, 11.35, 25.85], [0.2, 14.05, 26.26], [3.11, 0.04, 26.49], [4.3, 9.84, 26.59], [6.18, 15.49, 26.5], [2.1, 10.11, 26.41], [1.78, 12.39, 26.8], [4.03, 11.98, 27.01], [5.39, 15.5, 27.93], [0.42, 2.76, 41.07], [4.66, 2.76, 40.66], [2.53, 2.76, 40.32], [5.9, 0.97, 40.41], [1.32, 0.98, 39.67], [3.81, 0.97, 39.12], [6.3, 2.76, 38.66], [2.08, 2.76, 38.06], [4.24, 2.76, 37.67], [0.86, 0.98, 37.48], [5.42, 0.98, 37.04], [2.96, 0.98, 36.45], [0.38, 2.76, 36.04], [4.62, 2.77, 35.41], [2.47, 2.76, 35.01], [5.82, 0.97, 34.84], [1.27, 0.98, 34.44], [3.73, 1.03, 33.83], [6.27, 2.77, 33.41], [2.05, 2.78, 32.81], [4.18, 2.78, 32.33], [0.9, 1.02, 32.11], [5.44, 1.01, 31.8], [3.02, 1.01, 31.24], [0.34, 2.91, 30.78], [4.58, 2.77, 30.08], [2.41, 2.77, 29.48], [5.72, 0.94, 29.48], [1.19, 0.97, 29.58], [3.56, 0.94, 28.71], [0.42, 17.06, 41.07], [4.66, 17.06, 40.66], [2.53, 17.06, 40.32], [5.9, 15.27, 40.41], [1.32, 15.28, 39.67], [3.81, 15.27, 39.12], [6.3, 17.06, 38.66], [2.08, 17.06, 38.06], [4.24, 17.06, 37.67], [0.86, 15.28, 37.48], [5.42, 15.28, 37.04], [2.96, 15.28, 36.45], [0.38, 17.06, 36.04], [4.62, 17.07, 35.41], [2.47, 17.06, 35.01], [5.82, 15.27, 34.84], [1.27, 15.28, 34.44], [3.69, 15.3, 33.88], [6.37, 17.1, 33.45], [2.09, 17.12, 32.79], [4.27, 17.1, 32.5], [0.97, 15.3, 32.16], [5.47, 15.3, 31.96], [3.1, 15.29, 31.35], [0.22, 17.05, 30.87], [4.53, 17.07, 30.28], [2.43, 17.06, 29.53], [5.82, 15.34, 29.59], [1.29, 15.25, 29.63], [3.58, 15.27, 28.79], [0.42, 13.49, 41.07], [4.66, 13.49, 40.66], [2.53, 13.49, 40.32], [5.9, 11.7, 40.41], [1.32, 11.7, 39.67], [3.81, 11.7, 39.12], [6.3, 13.49, 38.66], [2.08, 13.49, 38.06], [4.24, 13.49, 37.67], [0.86, 11.7, 37.48], [5.42, 11.7, 37.04], [2.96, 11.7, 36.45], [0.38, 13.49, 36.04], [4.62, 13.49, 35.41], [2.47, 13.49, 35.01], [5.82, 11.7, 34.84], [1.27, 11.7, 34.44], [3.71, 11.67, 33.85], [6.41, 13.49, 33.48], [2.12, 13.49, 32.79], [4.31, 13.49, 32.56], [0.97, 11.69, 32.15], [5.48, 11.69, 31.93], [3.12, 11.69, 31.29], [0.27, 13.51, 30.93], [4.66, 13.56, 30.34], [2.53, 13.5, 29.71], [5.84, 11.75, 29.62], [1.28, 11.74, 29.61], [3.74, 11.78, 28.88], [0.42, 9.91, 41.07], [4.66, 9.91, 40.66], [2.53, 9.91, 40.32], [5.9, 8.12, 40.41], [1.32, 8.13, 39.67], [3.81, 8.12, 39.12], [6.3, 9.91, 38.66], [2.08, 9.91, 38.06], [4.24, 9.91, 37.67], [0.86, 8.12, 37.48], [5.42, 8.13, 37.04], [2.96, 8.13, 36.45], [0.38, 9.91, 36.04], [4.62, 9.92, 35.41], [2.47, 9.91, 35.01], [5.82, 8.12, 34.84], [1.27, 8.13, 34.44], [3.72, 8.11, 33.84], [6.36, 9.88, 33.45], [2.09, 9.88, 32.8], [4.27, 9.88, 32.44], [0.92, 8.07, 32.09], [5.46, 8.07, 31.8], [3.05, 8.11, 31.31], [0.29, 9.92, 30.88], [4.67, 9.89, 30.21], [2.52, 9.98, 29.61], [5.75, 8.05, 29.49], [1.23, 8.18, 29.61], [3.63, 8.19, 28.87], [0.42, 6.34, 41.07], [4.66, 6.34, 40.66], [2.53, 6.34, 40.32], [5.9, 4.55, 40.41], [1.32, 4.55, 39.67], [3.81, 4.55, 39.12], [6.3, 6.34, 38.66], [2.08, 6.34, 38.06], [4.24, 6.34, 37.67], [0.86, 4.55, 37.48], [5.42, 4.55, 37.04], [2.96, 4.55, 36.45], [0.38, 6.34, 36.04], [4.62, 6.34, 35.41], [2.47, 6.34, 35.01], [5.82, 4.55, 34.84], [1.27, 4.55, 34.44], [3.73, 4.53, 33.81], [6.31, 6.34, 33.41], [2.05, 6.3, 32.8], [4.2, 6.33, 32.42], [0.8, 4.55, 32.26], [5.36, 4.56, 31.77], [2.81, 4.48, 31.1], [0.36, 6.13, 30.65], [4.46, 6.32, 30.19], [2.29, 6.22, 29.44], [5.72, 4.62, 29.49], [1.03, 4.37, 28.66], [3.56, 4.55, 28.67]], "relaxed_positions_A": [[3.13, 0.92, 6.93], [0.35, 5.81, 7.48], [4.96, 5.24, 7.87], [4.93, 7.51, 7.89], [2.76, 1.95, 8.08], [0.36, 7.99, 8.06], [2.53, 8.72, 8.3], [3.58, 3.39, 7.96], [3.18, 6.13, 8.9], [3.43, 1.19, 9.41], [5.62, 1.94, 8.95], [3.66, 7.71, 8.88], [1.22, 2.35, 8.55], [1.45, 4.76, 9.04], [5.94, 4.15, 9.42], [0.81, 6.86, 10.03], [4.19, 8.21, 10.32], [6.09, 1.83, 10.98], [1.71, 1.26, 11.13], [1.45, 3.86, 11.31], [0.59, 7.22, 11.59], [5.89, 4.04, 11.65], [3.84, 4.97, 11.75], [6.63, 8.68, 11.86], [3.36, 2.42, 12.21], [6.27, 6.15, 12.24], [4.2, 7.12, 12.33], [2.74, 3.92, 12.34], [1.94, 7.29, 12.54], [5.06, 0.92, 12.73], [0.65, 0.38, 12.94], [5.72, 2.97, 13.6], [2.37, 4.36, 13.85], [4.0, 6.96, 14.52], [1.71, 6.41, 14.72], [5.29, 0.04, 14.92], [6.09, 3.41, 15.11], [0.85, 0.22, 15.13], [2.91, 1.18, 15.21], [0.01, 4.91, 15.24], [6.7, 7.56, 15.75], [0.44, 2.36, 15.78], [2.5, 3.32, 15.87], [3.96, 0.13, 15.88], [4.77, 3.5, 16.08], [4.99, 6.06, 16.27], [2.7, 5.52, 16.48], [4.33, 8.11, 17.14], [4.33, 0.57, 17.39], [2.7, 3.16, 18.05], [4.99, 2.62, 18.26], [4.77, 5.18, 18.45], [3.96, 8.55, 18.65], [2.5, 5.36, 18.66], [0.44, 6.33, 18.75], [6.7, 1.12, 18.78], [0.01, 3.77, 19.29], [2.91, 7.5, 19.32], [0.85, 8.47, 19.41], [6.09, 5.27, 19.42], [5.29, 8.64, 19.62], [1.71, 2.27, 19.81], [4.0, 1.73, 20.02], [2.37, 4.32, 20.68], [5.72, 5.71, 20.93], [0.65, 8.31, 21.59], [5.06, 7.76, 21.8], [1.94, 1.39, 21.99], [2.76, 4.76, 22.18], [4.2, 1.58, 22.2], [6.28, 2.49, 22.39], [3.37, 6.26, 22.3], [3.34, 8.92, 22.78], [3.81, 3.72, 22.86], [5.9, 4.65, 22.94], [0.65, 1.45, 23.04], [1.43, 4.83, 23.13], [1.67, 7.42, 23.31], [6.07, 6.85, 23.57], [4.35, 0.49, 24.13], [1.06, 1.89, 24.54], [6.12, 4.54, 25.14], [1.76, 3.94, 25.31], [1.54, 6.37, 25.44], [4.07, 0.99, 25.64], [5.91, 6.7, 25.7], [3.85, 7.67, 25.68], [3.46, 2.5, 25.73], [3.61, 5.19, 26.56], [6.32, 8.78, 26.32], [0.98, 0.95, 26.73], [2.84, 6.63, 26.39], [5.48, 1.18, 26.44], [5.25, 3.41, 26.81], [0.76, 3.19, 27.08], [2.29, 7.2, 27.8], [6.48, 9.86, 6.93], [3.7, 14.74, 7.48], [1.61, 14.17, 7.87], [1.58, 16.45, 7.89], [6.11, 10.89, 8.08], [3.71, 16.93, 8.06], [5.88, 17.66, 8.3], [0.23, 12.32, 7.96], [6.53, 15.07, 8.9], [0.08, 10.12, 9.41], [2.27, 10.87, 8.95], [0.31, 16.64, 8.88], [4.58, 11.28, 8.55], [4.8, 13.7, 9.04], [2.59, 13.08, 9.42], [4.16, 15.8, 10.03], [0.84, 17.15, 10.32], [2.74, 10.77, 10.98], [5.07, 10.2, 11.13], [4.8, 12.8, 11.31], [3.94, 16.16, 11.59], [2.54, 12.97, 11.65], [0.49, 13.9, 11.75], [3.28, 17.62, 11.86], [0.01, 11.36, 12.21], [2.91, 15.09, 12.24], [0.85, 16.05, 12.33], [6.09, 12.86, 12.34], [5.29, 16.23, 12.54], [1.71, 9.86, 12.73], [4.0, 9.31, 12.94], [2.37, 11.91, 13.6], [5.72, 13.3, 13.85], [0.65, 15.89, 14.52], [5.06, 15.35, 14.72], [1.94, 8.98, 14.92], [2.74, 12.34, 15.11], [4.2, 9.15, 15.13], [6.27, 10.12, 15.21], [3.36, 13.85, 15.24], [3.34, 16.5, 15.75], [3.79, 11.29, 15.78], [5.86, 12.26, 15.87], [0.61, 9.07, 15.88], [1.41, 12.44, 16.08], [1.64, 15.0, 16.27], [6.06, 14.46, 16.48], [0.98, 17.05, 17.14], [0.98, 9.51, 17.39], [6.06, 12.1, 18.05], [1.64, 11.56, 18.26], [1.41, 14.12, 18.45], [0.61, 17.49, 18.65], [5.86, 14.3, 18.66], [3.79, 15.26, 18.75], [3.34, 10.05, 18.78], [3.36, 12.71, 19.29], [6.27, 16.44, 19.32], [4.2, 17.4, 19.41], [2.74, 14.21, 19.42], [1.94, 17.58, 19.62], [5.06, 11.21, 19.81], [0.65, 10.66, 20.02], [5.72, 13.26, 20.68], [2.37, 14.65, 20.93], [4.0, 17.24, 21.59], [1.71, 16.7, 21.8], [5.29, 10.33, 21.99], [6.09, 13.69, 22.19], [0.85, 10.51, 22.2], [2.91, 11.49, 22.34], [0.02, 15.18, 22.32], [0.06, 17.81, 22.91], [0.43, 12.65, 22.88], [2.49, 13.63, 22.99], [3.97, 10.42, 22.97], [4.76, 13.79, 23.15], [4.99, 16.34, 23.32], [2.68, 15.83, 23.62], [0.92, 9.41, 24.14], [4.35, 10.82, 24.48], [2.78, 13.51, 25.19], [5.04, 12.86, 25.33], [4.88, 15.48, 25.48], [0.64, 9.85, 25.67], [2.56, 15.68, 25.81], [0.53, 16.63, 26.24], [6.65, 11.33, 25.84], [0.18, 14.04, 26.26], [3.0, -0.03, 26.3], [4.25, 9.81, 26.56], [6.15, 15.47, 26.52], [2.06, 10.09, 26.41], [1.75, 12.35, 26.8], [3.98, 11.95, 27.03], [5.44, 15.52, 27.99], [0.4, 2.83, 41.22], [4.64, 2.83, 40.8], [2.51, 2.83, 40.47], [5.88, 1.04, 40.56], [1.3, 1.04, 39.81], [3.78, 1.04, 39.26], [6.28, 2.83, 38.81], [2.06, 2.83, 38.2], [4.21, 2.83, 37.82], [0.84, 1.04, 37.62], [5.4, 1.04, 37.19], [2.93, 1.05, 36.59], [0.36, 2.83, 36.19], [4.59, 2.84, 35.55], [2.44, 2.83, 35.16], [5.79, 1.04, 34.98], [1.24, 1.05, 34.59], [3.72, 1.08, 33.97], [6.24, 2.84, 33.55], [2.02, 2.84, 32.96], [4.15, 2.85, 32.44], [0.86, 1.08, 32.24], [5.41, 1.07, 31.93], [2.97, 1.06, 31.41], [0.36, 2.97, 30.9], [4.6, 2.85, 30.22], [2.41, 2.84, 29.61], [5.73, 1.01, 29.63], [1.2, 1.04, 29.65], [3.61, 1.06, 28.92], [0.4, 17.13, 41.22], [4.64, 17.13, 40.8], [2.51, 17.13, 40.47], [5.88, 15.34, 40.56], [1.3, 15.34, 39.81], [3.78, 15.34, 39.26], [6.28, 17.13, 38.81], [2.06, 17.13, 38.2], [4.21, 17.13, 37.82], [0.84, 15.34, 37.62], [5.4, 15.34, 37.19], [2.93, 15.35, 36.59], [0.36, 17.13, 36.19], [4.59, 17.14, 35.55], [2.44, 17.13, 35.16], [5.79, 15.34, 34.98], [1.24, 15.35, 34.59], [3.7, 15.36, 33.99], [6.3, 17.16, 33.57], [2.03, 17.17, 32.95], [4.2, 17.16, 32.58], [0.91, 15.36, 32.29], [5.43, 15.37, 32.02], [3.01, 15.35, 31.44], [0.26, 17.1, 30.94], [4.54, 17.13, 30.38], [2.44, 17.14, 29.54], [5.82, 15.41, 29.67], [1.3, 15.32, 29.61], [3.62, 15.36, 28.86], [0.4, 13.56, 41.22], [4.64, 13.56, 40.8], [2.51, 13.56, 40.47], [5.88, 11.77, 40.56], [1.3, 11.77, 39.81], [3.78, 11.77, 39.26], [6.28, 13.56, 38.81], [2.06, 13.56, 38.2], [4.21, 13.56, 37.82], [0.84, 11.77, 37.62], [5.4, 11.77, 37.19], [2.93, 11.77, 36.59], [0.36, 13.56, 36.19], [4.59, 13.56, 35.55], [2.44, 13.56, 35.16], [5.79, 11.77, 34.98], [1.24, 11.77, 34.59], [3.71, 11.75, 33.96], [6.32, 13.56, 33.58], [2.06, 13.57, 32.95], [4.22, 13.57, 32.58], [0.91, 11.79, 32.3], [5.43, 11.77, 32.01], [3.03, 11.78, 31.38], [0.29, 13.59, 30.98], [4.64, 13.6, 30.38], [2.55, 13.56, 29.62], [5.8, 11.78, 29.71], [1.26, 11.83, 29.66], [3.72, 11.77, 28.93], [0.4, 9.98, 41.22], [4.64, 9.98, 40.8], [2.51, 9.98, 40.47], [5.88, 8.19, 40.56], [1.3, 8.19, 39.81], [3.78, 8.19, 39.26], [6.28, 9.98, 38.81], [2.06, 9.98, 38.2], [4.21, 9.98, 37.82], [0.84, 8.19, 37.62], [5.4, 8.19, 37.19], [2.93, 8.2, 36.59], [0.36, 9.98, 36.19], [4.59, 9.99, 35.55], [2.44, 9.98, 35.16], [5.79, 8.19, 34.98], [1.24, 8.2, 34.59], [3.73, 8.18, 33.96], [6.29, 9.94, 33.56], [2.05, 9.98, 32.95], [4.23, 9.94, 32.49], [0.88, 8.15, 32.27], [5.46, 8.12, 31.82], [3.01, 8.2, 31.47], [0.27, 10.07, 31.01], [4.64, 9.91, 30.28], [2.43, 10.02, 29.72], [5.69, 8.04, 29.51], [1.14, 8.19, 29.94], [3.53, 8.24, 28.98], [0.4, 6.41, 41.22], [4.64, 6.41, 40.8], [2.51, 6.41, 40.47], [5.88, 4.62, 40.56], [1.3, 4.62, 39.81], [3.78, 4.62, 39.26], [6.28, 6.41, 38.81], [2.06, 6.41, 38.2], [4.21, 6.41, 37.82], [0.84, 4.62, 37.62], [5.4, 4.62, 37.19], [2.93, 4.62, 36.59], [0.36, 6.41, 36.19], [4.59, 6.41, 35.55], [2.44, 6.41, 35.16], [5.79, 4.62, 34.98], [1.24, 4.62, 34.59], [3.73, 4.61, 33.94], [6.25, 6.41, 33.53], [2.02, 6.38, 32.94], [4.16, 6.39, 32.49], [0.78, 4.62, 32.4], [5.34, 4.63, 31.86], [2.79, 4.55, 31.25], [0.36, 6.09, 30.7], [4.36, 6.36, 30.27], [2.2, 6.26, 29.32], [5.67, 4.7, 29.54], [0.97, 4.34, 28.69], [3.54, 4.56, 28.77]], "largest_force_eV_per_A": 0.077}, "run_times": ["structure search with the learned potential PET-MAD and D3 (342 atoms): 1,607 s on 16 vCPUs (AMD EPYC).", "r²SCAN+rVV10 potentials and edges of a bulk crystal in our DFT code (32 atoms): 22 s on 16 vCPUs (Intel Xeon).", "HSE06 band edges of a bulk crystal in our DFT code (32 atoms): 7 s on 60 vCPUs (AMD EPYC).", "r²SCAN+rVV10 relaxation of a slab in our DFT code, 3 runs (342 atoms): 1,836 to 3,920 s each on 60 vCPUs (AMD EPYC, Intel Xeon).", "r²SCAN+rVV10 single point of a slab in our DFT code, 3 runs (342 atoms): 581 to 716 s each on 60 vCPUs (AMD EPYC).", "r²SCAN+rVV10 relaxation of a slab in our DFT code, 4 runs (150 to 192 atoms): 372 to 660 s each on 16 vCPUs (AMD EPYC).", "r²SCAN+rVV10 single point of a slab in our DFT code, 4 runs (150 to 192 atoms): 121 to 642 s each on 16 vCPUs (AMD EPYC, Intel Xeon)."]}